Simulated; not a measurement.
{"formula": "Lu2BiO2", "space_group": "I4/mmm", "property": "orbital make-up of the electronic states", "method": {"name": "r²SCAN, with Löwdin's projections of the states", "program": "our DFT code", "known_error": "In our tests on 61 crystals, our DFT code and VASP agreed within 0.05 eV on a centre and 1 point on a share nine times in ten, but another choice of orbitals often changes a share by 10 to 60% of itself, and typically moves a centre by 0.1 eV, or by 0.3 for an early metal's d and 0.7 for a metal's p."}, "notes": ["Our DFT code projects the states on free atoms' orbitals, made orthogonal by Löwdin's method, and our own script averages over energy, so counts and shares are approximate.", "A shell's centre is the mean energy of the middle 80% of its filled states, over all its element's atoms, and its marks are the means around their 10% and 90% points. Its count includes its share of the bonds, so a formally empty shell has one too.", "What a shell has below the lowest energy that is counted, as in the 2s bands of N, O and F, is left out, so its count can be short.", "Energies are from the Fermi level, and states are counted down to −12 eV, or −17 for Bi 6s. A shell may have gaps between its marks, so its centre is a mean and needn't be a level. Weight in a distant band can pull a mark far out, and the centre too.", "Densities of states are of both spins, and are converged to about 5%, except beside narrow peaks and in dips. Those at the Fermi level are averaged over about 0.1 eV, so beside a steep edge they take in its tail.", "The rest of the states lies in shells that aren't named, such as most elements' outer s, or in no orbital, as between the atoms. Most metals' empty p shells aren't projected on, so their neighbours' counts and shares take in part of that weight.", "The d shell of Lu is wide enough to take in part of the neighbours' states, so its weight in the filled states and at the Fermi level can be too high.", "r²SCAN puts Lu's filled 4f levels too high, so their centre is too shallow.", "These states are calculated without spin–orbit coupling, which would split Bi 6p and Lu 4f."], "values": {"filled_shells": {"Lu 5d": {"electrons_per_atom": 1.4, "centre_eV": -4.84, "lower_mark_eV": -8.3, "upper_mark_eV": -1.5}, "Lu 4f": {"electrons_per_atom": 14.0, "centre_eV": -4.91, "lower_mark_eV": -5.4, "upper_mark_eV": -4.5}, "Bi 6s": {"electrons_per_atom": 1.7, "centre_eV": -10.82, "lower_mark_eV": -11.5, "upper_mark_eV": -8.1}, "Bi 6p": {"electrons_per_atom": 3.7, "centre_eV": -2.22, "lower_mark_eV": -4.2, "upper_mark_eV": -0.9}, "O 2p": {"electrons_per_atom": 4.9, "centre_eV": -5.24, "lower_mark_eV": -6.6, "upper_mark_eV": -3.4}}, "states_at_the_fermi_level_per_eV_per_atom": 0.11, "mean_states_per_eV_per_atom_in_ranges_from_the_fermi_level": {"−1.5 to 0 eV": 0.17, "−0.3 to 0 eV": 0.11, "0 to 0.3 eV": 0.11, "0 to 1.5 eV": 0.15}, "shares_at_the_fermi_level_percent": {"Bi 6p": 69, "Lu 5d": 19, "O 2p": 3, "Bi 6s": 3, "the rest": 5}, "states_at_the_fermi_level_per_eV_per_atom_of_its_element": {"Lu 5d": 0.05, "Lu 4f": 0.001, "Bi 6s": 0.016, "Bi 6p": 0.37, "O 2p": 0.009}}, "structure": {"cell": {"a": 3.791, "c": 13.222}, "sites": [["Lu", "4e", 0, 0, 0.3313], ["Bi", "2a", 0, 0, 0], ["O", "4d", 0, 0.5, 0.25]], "relaxed_in": "r²SCAN", "starting_structure": "a guess, made by putting other elements into another crystal's structure, and relaxing or resizing it with learned potentials"}, "ground_state": {"method": "r²SCAN", "program": "our DFT code", "energy_above_hull_meV_per_atom": 0, "magnetic_order": "none"}, "notes_on_the_results": {"notes": ["Within 1.5 eV of the Fermi level the density of states, per eV and atom and averaged over about 0.1 eV, is highest (0.33) at −1.30 eV. Within 1.5 eV of the Fermi level it is lowest (0.11) at −0.20 eV."]}, "run_times": {"this_property": ["Our DFT code, r²SCAN single point with density of states (5 atoms, 10×10×10 k-mesh, 18×18×18 k-mesh for the density of states): 13 s on 16 vCPUs (AMD EPYC)."]}}